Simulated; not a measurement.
{"formula": "MnRh3In2", "space_group": "P-3m1", "property": "orbital make-up of the electronic states", "method": {"name": "r²SCAN, with Löwdin's projections of the states", "program": "our DFT code", "known_error": "In our tests on 61 crystals, our DFT code and VASP agreed within 0.05 eV on a centre and 1 point on a share nine times in ten, but another choice of orbitals often changes a share by 10 to 60% of itself, and typically moves a centre by 0.1 eV, or by 0.3 for an early metal's d and 0.7 for a metal's p."}, "notes": ["Our DFT code projects the states on free atoms' orbitals, made orthogonal by Löwdin's method, and our own script averages over energy, so counts and shares are approximate.", "A shell's centre is the mean energy of the middle 80% of its filled states, over all its element's atoms, and its marks are the means around their 10% and 90% points. Its count includes its share of the bonds, so a formally empty shell has one too.", "Energies are from the Fermi level, and states are counted down to −12 eV, or −17 for In 5s and In 5p. A shell may have gaps between its marks, so its centre is a mean and needn't be a level. Weight in a distant band can pull a mark far out, and the centre too.", "Densities of states are of both spins, and are converged to about 5%, except beside narrow peaks and in dips. Those at the Fermi level are averaged over about 0.1 eV, so beside a steep edge they take in its tail.", "The rest of the states lies in shells that aren't named, such as most elements' outer s, or in no orbital, as between the atoms. Most metals' empty p shells aren't projected on, so their neighbours' counts and shares take in part of that weight.", "These states are calculated without spin–orbit coupling, which would split In 5p.", "The remaining notes are on the crystal's structure and ground state.", "r²SCAN can give a metal moments that are too large, or that the real one lacks, and can choose the wrong order."], "structure": {"cell": {"a": 4.456, "c": 5.471}, "sites": [["Mn", "1a", 0, 0, 0], ["Rh", "1b", 0, 0, 0.5], ["Rh", "2d", "1/3", "2/3", 0.1684], ["In", "2d", "1/3", "2/3", 0.6776]], "relaxed_in": "r²SCAN", "starting_structure": "a guess, made by putting other elements into another crystal's structure, and relaxing or resizing it with learned potentials"}, "values": {"filled_shells": {"Mn 3d": {"electrons_per_atom": 5.4, "centre_eV": -2.93, "lower_mark_eV": -4.3, "upper_mark_eV": -1.2}, "Rh 4d": {"electrons_per_atom": 8.5, "centre_eV": -2.33, "lower_mark_eV": -4.3, "upper_mark_eV": -0.9}, "In 5s": {"electrons_per_atom": 1.1, "centre_eV": -6.64, "lower_mark_eV": -8.6, "upper_mark_eV": -3.0}, "In 5p": {"electrons_per_atom": 2.1, "centre_eV": -3.73, "lower_mark_eV": -6.8, "upper_mark_eV": -1.3}}, "states_at_the_fermi_level_per_eV_per_atom": 0.22, "mean_states_per_eV_per_atom_in_ranges_from_the_fermi_level": {"−1.5 to 0 eV": 0.9, "−0.3 to 0 eV": 0.25, "0 to 0.3 eV": 0.2, "0 to 1.5 eV": 0.41}, "shares_at_the_fermi_level_percent": {"Rh 4d": 58, "In 5p": 17, "Mn 3d": 12, "In 5s": 4, "the rest": 9}, "states_at_the_fermi_level_per_eV_per_atom_of_its_element": {"Mn 3d": 0.15, "Rh 4d": 0.25, "In 5s": 0.024, "In 5p": 0.11}}, "ground_state": {"method": "r²SCAN", "program": "our DFT code", "energy_above_hull_meV_per_atom": 0, "magnetic_order": "ferromagnetic"}, "notes_on_the_results": {"notes": ["Within 1.5 eV of the Fermi level the density of states, per eV and atom and averaged over about 0.1 eV, is highest (1.70) at −1.20 eV. Within 1.5 eV of the Fermi level it is lowest (0.18) at +0.25 eV."]}, "run_times": {"this_property": ["Our DFT code, r²SCAN single point with density of states (6 atoms, 567 k-points, 3,468-point k-mesh for the density of states, spin-polarised): 31 s on 16 vCPUs (AMD EPYC)."]}}